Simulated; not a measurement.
{"series": "Wet etching of [B(OH)₃–F]⁻, with 3 further water molecules", "what_changes": "the etchant", "about": "These values are gathered from the members' own records, and the series may have further members that aren't given here. A pair of members is compared in the methods that have both. The methods disagree on it if two put it in opposite orders, each by more than any stated margin, and it's otherwise too close to tell if one is within that margin. Signs are counted likewise. A percentage is null where the mean size is within the margin. Agreement between methods doesn't show that they're right.", "quantities": [{"quantity": "the free-energy barrier at 25 °C, in kJ/mol, as the largest rise from the separate reactants, their complex or an intermediate", "methods_and_checks": ["Each cluster is a free molecule, whose name gives the bond that breaks after a dash, or as atoms 1 and 2 of its SMILES, and one step's rate isn't a film's etch rate. The functionals' values are def2-TZVPD single points by PySCF 2.15.1, in SMD water unless another continuum is named, on B3LYP-D4's structures, which a learned potential proposed, and with B3LYP-D4's vibrations. Any CCSD(T) is Psi4 1.11's DLPNO, with MP2's correction to the basis limit and ωB97M-V's solvation. The separate reactants are the cluster alone, and the etchant with its waters, each at 1 mol/L but for water, which is pure. Every method's barrier is along the path whose top is the lowest found by ωB97M-V, though it may start from a minimum beside that path, and every method's highest free energy is on that same path, which needn't be the lowest by the other methods. These calculations missed their check against measurements. ωB97M-V's barriers are 13 kJ/mol (17%) off on average for molecules in water, and order 49 of 53 clearly different pairs rightly, but its differences are about as far off as the measured ones are large. Against films' etch rates it's 27 kJ/mol (30%) off for Si, Ge and their compounds, and 44 (54%) too low for metals' oxides. It orders only 24 of 35 clear pairs of films rightly, and wrongly makes nitride faster than silica in dilute HF, and Ge slower than Si in H₂O₂.", {"for": ["OH⁻", "H₃O⁺ (hydrolysis)", "water, helped by HF"], "about": "Water's own path also runs in such a bath, so a barrier above water's doesn't mean that this etchant slows the step."}], "members": [{"member": "water", "note": "Dissociative.", "ωB97M-V": 41.3, "PBE0-D3(BJ)": 40.8, "r²SCAN-D4": 38.4, "LC-ωPBE-D3(BJ)": 45.9, "CCSD(T)": 47.8, "ωB97M-V in C-PCM": 37.0}, {"member": "OH⁻", "note": "Dissociative. Its record lists a doubt.", "ωB97M-V": 58.6, "PBE0-D3(BJ)": 56.2, "r²SCAN-D4": 49.9, "LC-ωPBE-D3(BJ)": 66.2, "CCSD(T)": 66.2, "ωB97M-V in C-PCM": 53.0}, {"member": "H₃O⁺ (hydrolysis)", "note": "Dissociative.", "ωB97M-V": 40.6, "PBE0-D3(BJ)": 41.1, "r²SCAN-D4": 37.5, "LC-ωPBE-D3(BJ)": 43.7, "CCSD(T)": 47.0, "ωB97M-V in C-PCM": 44.8}, {"member": "water, helped by HF", "note": "Dissociative.", "ωB97M-V": 34.8, "PBE0-D3(BJ)": 37.5, "r²SCAN-D4": 36.1, "LC-ωPBE-D3(BJ)": 41.4, "CCSD(T)": 43.2, "ωB97M-V in C-PCM": 35.1}], "agreement": {"margin": 4.0, "all methods": {"on_each_member's_sign": {"agree": 4, "disagree": 0}, "on_each_pair's_order": {"agree": 3, "disagree": 0, "too_close_to_tell": 3}}, "PBE0-D3(BJ) against ωB97M-V": {"on_each_member's_sign": {"agree": 4, "disagree": 0}, "on_each_pair's_order": {"agree": 3, "disagree": 0, "too_close_to_tell": 3}, "mean_difference": 0.075, "mean_absolute_difference_as_percent_of_the_mean_size": 3.5, "mean_absolute_difference_in_changes_between_members_as_percent_of_their_mean_size": 22.6}, "r²SCAN-D4 against ωB97M-V": {"on_each_member's_sign": {"agree": 4, "disagree": 0}, "on_each_pair's_order": {"agree": 3, "disagree": 0, "too_close_to_tell": 3}, "mean_difference": -3.35, "mean_absolute_difference_as_percent_of_the_mean_size": 9.1, "mean_absolute_difference_in_changes_between_members_as_percent_of_their_mean_size": 41.9}, "LC-ωPBE-D3(BJ) against ωB97M-V": {"on_each_member's_sign": {"agree": 4, "disagree": 0}, "on_each_pair's_order": {"agree": 4, "disagree": 0, "too_close_to_tell": 2}, "mean_difference": 5.48, "mean_absolute_difference_as_percent_of_the_mean_size": 12.5, "mean_absolute_difference_in_changes_between_members_as_percent_of_their_mean_size": 21.5}, "CCSD(T) against ωB97M-V": {"on_each_member's_sign": {"agree": 4, "disagree": 0}, "on_each_pair's_order": {"agree": 4, "disagree": 0, "too_close_to_tell": 2}, "mean_difference": 7.23, "mean_absolute_difference_as_percent_of_the_mean_size": 16.5, "mean_absolute_difference_in_changes_between_members_as_percent_of_their_mean_size": 9.8}, "ωB97M-V in C-PCM against ωB97M-V": {"on_each_member's_sign": {"agree": 4, "disagree": 0}, "on_each_pair's_order": {"agree": 4, "disagree": 0, "too_close_to_tell": 2}, "mean_difference": -1.35, "mean_absolute_difference_as_percent_of_the_mean_size": 8.2, "mean_absolute_difference_in_changes_between_members_as_percent_of_their_mean_size": 47.2}}}, {"quantity": "the path's highest free energy above the separate reactants at 25 °C, in kJ/mol", "methods_and_checks": ["Each cluster is a free molecule, whose name gives the bond that breaks after a dash, or as atoms 1 and 2 of its SMILES, and one step's rate isn't a film's etch rate. The functionals' values are def2-TZVPD single points by PySCF 2.15.1, in SMD water unless another continuum is named, on B3LYP-D4's structures, which a learned potential proposed, and with B3LYP-D4's vibrations. Any CCSD(T) is Psi4 1.11's DLPNO, with MP2's correction to the basis limit and ωB97M-V's solvation. The separate reactants are the cluster alone, and the etchant with its waters, each at 1 mol/L but for water, which is pure. Every method's barrier is along the path whose top is the lowest found by ωB97M-V, though it may start from a minimum beside that path, and every method's highest free energy is on that same path, which needn't be the lowest by the other methods. These calculations missed their check against measurements. ωB97M-V's barriers are 13 kJ/mol (17%) off on average for molecules in water, and order 49 of 53 clearly different pairs rightly, but its differences are about as far off as the measured ones are large. Against films' etch rates it's 27 kJ/mol (30%) off for Si, Ge and their compounds, and 44 (54%) too low for metals' oxides. It orders only 24 of 35 clear pairs of films rightly, and wrongly makes nitride faster than silica in dilute HF, and Ge slower than Si in H₂O₂.", {"for": ["OH⁻", "H₃O⁺ (hydrolysis)", "water, helped by HF"], "about": "Water's own path also runs in such a bath, so a barrier above water's doesn't mean that this etchant slows the step."}], "members": [{"member": "water", "ωB97M-V": 41.3, "PBE0-D3(BJ)": 37.4, "r²SCAN-D4": 30.3, "LC-ωPBE-D3(BJ)": 45.9, "CCSD(T)": 47.8, "ωB97M-V in C-PCM": 32.2}, {"member": "OH⁻", "ωB97M-V": 58.6, "PBE0-D3(BJ)": 56.2, "r²SCAN-D4": 45.7, "LC-ωPBE-D3(BJ)": 66.2, "CCSD(T)": 66.2, "ωB97M-V in C-PCM": 51.9}, {"member": "H₃O⁺ (hydrolysis)", "ωB97M-V": 27.4, "PBE0-D3(BJ)": 23.5, "r²SCAN-D4": 16.9, "LC-ωPBE-D3(BJ)": 35.4, "CCSD(T)": 31.9, "ωB97M-V in C-PCM": 7.8}, {"member": "water, helped by HF", "ωB97M-V": 34.8, "PBE0-D3(BJ)": 33.1, "r²SCAN-D4": 21.7, "LC-ωPBE-D3(BJ)": 41.4, "CCSD(T)": 43.2, "ωB97M-V in C-PCM": 26.6}], "agreement": {"margin": 4.0, "all methods": {"on_each_member's_sign": {"agree": 4, "disagree": 0}, "on_each_pair's_order": {"agree": 6, "disagree": 0}}, "PBE0-D3(BJ) against ωB97M-V": {"on_each_member's_sign": {"agree": 4, "disagree": 0}, "on_each_pair's_order": {"agree": 6, "disagree": 0}, "mean_difference": -2.97, "mean_absolute_difference_as_percent_of_the_mean_size": 7.3, "mean_absolute_difference_in_changes_between_members_as_percent_of_their_mean_size": 8.1}, "r²SCAN-D4 against ωB97M-V": {"on_each_member's_sign": {"agree": 4, "disagree": 0}, "on_each_pair's_order": {"agree": 6, "disagree": 0}, "mean_difference": -11.9, "mean_absolute_difference_as_percent_of_the_mean_size": 29.3, "mean_absolute_difference_in_changes_between_members_as_percent_of_their_mean_size": 9.7}, "LC-ωPBE-D3(BJ) against ωB97M-V": {"on_each_member's_sign": {"agree": 4, "disagree": 0}, "on_each_pair's_order": {"agree": 6, "disagree": 0}, "mean_difference": 6.7, "mean_absolute_difference_as_percent_of_the_mean_size": 16.5, "mean_absolute_difference_in_changes_between_members_as_percent_of_their_mean_size": 11.2}, "CCSD(T) against ωB97M-V": {"on_each_member's_sign": {"agree": 4, "disagree": 0}, "on_each_pair's_order": {"agree": 6, "disagree": 0}, "mean_difference": 6.75, "mean_absolute_difference_as_percent_of_the_mean_size": 16.7, "mean_absolute_difference_in_changes_between_members_as_percent_of_their_mean_size": 12.8}, "ωB97M-V in C-PCM against ωB97M-V": {"on_each_member's_sign": {"agree": 4, "disagree": 0}, "on_each_pair's_order": {"agree": 6, "disagree": 0}, "mean_difference": -10.9, "mean_absolute_difference_as_percent_of_the_mean_size": 26.9, "mean_absolute_difference_in_changes_between_members_as_percent_of_their_mean_size": 39.6}}}]}